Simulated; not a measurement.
{"series": "The size of an interstitial Cu in crystals with a gap, at the charge -1", "what_changes": "the host", "about": "These values are gathered from the members' own records, and the series may have further members that aren't given here. A pair of members is compared in the methods that have both. The methods disagree on it if two put it in opposite orders, each by more than any stated margin, and it's otherwise too close to tell if one is within that margin. Signs are counted likewise. A percentage is null where the mean size is within the margin. Agreement between methods doesn't show that they're right.", "quantities": [{"quantity": "the relaxation volume with the Fermi level tied to the valence band's edge, in Å³", "methods_and_checks": ["Plane-wave PAW DFT, from supercells' stresses, with each method on its own lattice. Against measurements, and as a share of their mean size, HSE06 missed the volumes of 12 dopants in Si, Ge, GaAs and diamond by 20% on average, the pressure shifts of 16 levels in Si, Ge, GaAs and InP by 19%, and the traceless dipoles of 6 defects in Si and diamond by 26%, with every clear sign right. Most of those levels' shifts are largely the band's own. No other host was checked, and so no oxide or nitride."], "members": [{"member": "monoclinic HfO2", "HSE06": 10.6, "DD-r²SCAN": 12.5, "r²SCAN": 12.5}, {"member": "α-quartz", "note": "The search had doubts of its own about this state, such as a rearranged host or a poor fit to a point charge. This volume may depend on the supercell."}]}]}